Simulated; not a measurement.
{"series": "Adsorption of Hf(OEt)4 on TiN(111)", "what_changes": "how the surface is ended", "about": "These values are gathered from the members' own records, and the series may have further members that aren't given here. A pair of members is compared in the methods that have both. The methods disagree on it if two put it in opposite orders, each by more than any stated margin, and it's otherwise too close to tell if one is within that margin. Signs are counted likewise. A percentage is null where the mean size is within the margin. Agreement between methods doesn't show that they're right.", "quantities": [{"quantity": "adsorption energy, in eV", "methods_and_checks": ["Plane-wave PAW DFT, with one adsorbate in a periodic slab's cell. A learned potential proposed the poses, r²SCAN+rVV10 relaxed the best, and the other functionals took its lowest structure, which they relaxed again on metals and left as it was elsewhere, so another form may be lower in them. Each value is for the lowest structure found in which the adsorbate stays whole, counted from the clean slab and the free adsorbate, and is negative for binding. A member that reacted in every start, or in effect in its lowest structure, is missing. Reactions weren't searched for and no barrier was calculated, so a member with no remark on a lower product may be only metastable too. Members can also differ in their cell, as each one's coverage shows, and unlike surfaces in their slab's thickness and in how fully they're ended."], "members": [{"member": "TiN(111), with a full layer of NH in the places of the next N", "note": "0.7 per nm²; Hf bonded to the surface's N at 2.38 Å, hydrogen-bonded; counted from the monomer, though its vapour can be largely dimers; its class is unchecked against measurements", "r²SCAN+rVV10": -1.37, "rev-vdW-DF2": -1.03, "vdW-DF2": -0.51}, {"member": "TiN(111), with a full layer of O in the places of the next N", "note": "0.7 per nm²; O bonded to the surface's Ti at 1.88 Å, with 3 Ti–N bonds of the slab opened; counted from the monomer, though its vapour can be largely dimers; the search also met a lower product of a reaction, at -2.85 eV in r²SCAN+rVV10; its class is unchecked against measurements", "r²SCAN+rVV10": -1.97, "rev-vdW-DF2": -1.66, "vdW-DF2": -2.25}, {"member": "TiN(111), with a full layer of O in the places of the next N, and H on one O in three", "note": "0.6 per nm²; Hf bonded to the surface's O at 2.17 Å, hydrogen-bonded; counted from the monomer, though its vapour can be largely dimers; the search also met a lower product of a reaction, at -2.76 eV in r²SCAN+rVV10; its class is unchecked against measurements", "r²SCAN+rVV10": -2.63, "rev-vdW-DF2": -2.34, "vdW-DF2": -2.0}], "agreement": {"margin": 0.05, "all methods": {"on_each_member's_sign": {"agree": 3, "disagree": 0}, "on_each_pair's_order": {"agree": 2, "disagree": 1}}, "rev-vdW-DF2 against r²SCAN+rVV10": {"on_each_member's_sign": {"agree": 3, "disagree": 0}, "on_each_pair's_order": {"agree": 3, "disagree": 0}, "mean_difference": 0.313, "mean_absolute_difference_as_percent_of_the_mean_size": 15.7, "mean_absolute_difference_in_changes_between_members_as_percent_of_their_mean_size": 4.0}, "vdW-DF2 against r²SCAN+rVV10": {"on_each_member's_sign": {"agree": 3, "disagree": 0}, "on_each_pair's_order": {"agree": 2, "disagree": 1}, "mean_difference": 0.403, "mean_absolute_difference_as_percent_of_the_mean_size": 29.6, "mean_absolute_difference_in_changes_between_members_as_percent_of_their_mean_size": 90.5}}}]}